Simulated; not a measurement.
{"series": "Thermal ALD from Rh(acac)3 and CH3OH", "what_changes": "the film or its face", "about": "These values are gathered from the members' own records, and the series may have further members that aren't given here. A pair of members is compared in the methods that have both. The methods disagree on it if two put it in opposite orders, each by more than any stated margin, and it's otherwise too close to tell if one is within that margin. Signs are counted likewise. A percentage is null where the mean size is within the margin. Agreement between methods doesn't show that they're right.", "quantities": [{"quantity": "the lowest temperature at which one dose of the precursor by itself leaves a C atom a nm² in broken ligands, in K", "methods_and_checks": ["Our own mean-field simulations of thermal ALD on one face of the film, every 25 °C from 50 to 650 °C, with rate constants from plane-wave DFT: rev-vdW-DF2's structures and vibrations, and each functional's single points. Doses are 10 Pa of the precursor for 2 s and 100 Pa of each co-reactant for 10 s. optB88-vdW is close kin to rev-vdW-DF2, and RPBE has no dispersion, which can give a molecule a false barrier to landing. The model has only the film's own surface and buries free carbon only where a quantity says so, so it can miss the decomposition that ends a real window. It assumes that by-products never return, so that an uphill cycle can run, that a dose of Si or B limits itself, and that just one layer of a compound film can react in a cycle, and mixes freely. It also assumes that H and a co-reactant's own species don't crowd the precursor's, though in DFT's layers they do. Many windows rest on that, so a note gives rev-vdW-DF2's value with shared crowding where it differs. Each cycle has its own list of steps, whose choice can change a carbon-bearing precursor's growth hundreds of times, and decide whether there is any. A full layer can jam, since a step's products need their whole size in it, which can give a false lack of growth. Growth can be very sensitive to those sizes: making one residue 7% smaller cut one cycle's a hundredfold, and giving fragments that differ only in H their own sizes, in place of one, moved some onsets by over 200 K, in several functionals alike. Growth counts as the film's where it's near its composition, the precursor doesn't go on depositing with its residues, and no one foreign solid stays favoured, with over one atom a nm² of its foreign elements on the face, through all the doses (in unlimited growth, the precursor's) of the last cycle, or of most of the last ones where they swing. One usually is after some dose, so a real film may be impure. Growth doesn't count as self-limited where a longer dose of the precursor, or of a co-reactant with Al or Zn, was found to raise the deposit steeply, to several layers. All four functionals put every checked deposition from a halide, a carbonyl or RuO4 too far uphill, by about half of its enthalpy's mean size, so a lack of growth, or etching, may be false even where they agree. This model missed our pass mark against published processes (70% of each outcome right, and temperatures within 50 K, better than guessing their median and 75% in order). So did an earlier version, whose cases guided its changes. It ran at its own doses, on flat faces, and is fitted to no case, but wasn't built blind to any. Growth counted, self-limited or not, at any temperature that the paper tried, unless one foreign solid stayed favoured. The figures are rev-vdW-DF2's. Its new cases are too few for a pass. Of 6 processes that grew the metal, it grew it in 3, but all of those are just old cases with one more dose. In 6 that grew an oxide or a nitride, it grew no metal, but nothing else either. For 7 precursors, its temperatures of decomposition were a mean 219 K from the published ones (42% of the absolute temperature; +162 K with its sign), or 120 K (23%; +40 K) if their carbon can become graphite, against 85 K for guessing their median. Many of the published ones are only upper bounds, and one is disputed. On the old cases, which are no test of the changes, it grew the metal in 19 of the 24 that did (RPBE in 4, and rev-vdW-DF2 in 2 if every adsorbate crowds every other), and wrongly in 3 of the 11 that didn't. It was off by 78 K (16%; +58 K) in 18 lowest reported temperatures of growth, against 47 K for guessing, and by 267 K (50%; +255 K) in 8 of decomposition, or 126 K (24%; +37 K) with graphite, against 86 K. Temperatures outside 50 to 650 °C count as those ends, and without graphite 9 of the 15 precursors didn't decompose below 650 °C. Most of the processes that grew the metal burn the ligands of Ru, Rh or Ir, and none confirms the model's growth from a chloride, or of a silicide or an aluminide. The model also missed our pass mark on published processes for Co, Cu, Ni, Pt, W and four nitrides, with no silicide or aluminide among them. They were listed beforehand, but the model was then changed after runs on closely related cycles, and a few weren't calculated. In rev-vdW-DF2 it grew the metal in 13 of 15 that did (7 if every adsorbate crowds every other, and 4 in RPBE), though two of those were only a Cu precursor's own decomposition. The count stayed at 13 until more of nitrogen's steps were added, which made it 14, but that came after these results had been seen, so the gain is no test. It grew the metal in just 2 of 12 more that had been set aside as poorer tests. It grew a conducting nitride in 2 of 10 that did, and only from 450 °C. Of 28 that gave an oxide, another nitride or nothing, it wrongly grew the conductor in 11 (4 with that crowding), and nothing in 14. With O₂ or O₃ as the only co-reactant, all 12 processes of Co, Cu, Ni and W really gave oxides, but it gave the metal in 7. It was off by a mean 122 K (23% of the absolute temperature; +89 K with its sign) in 11 lowest reported temperatures of growth, most of all on the nitrides, against 79 K for guessing their median. In 11 temperatures of decomposition, many only bounds and none on Cu or Ni, it was off by 264 K (51%; +264 K), or 135 K (26%; +84 K) with graphite, against 66 K. Those figures count as 650 °C the 2 that didn't grow below that, and the 7 that didn't decompose (1 with graphite)."], "members": [{"member": "Rh(100)", "note": "None up to 923 K in RPBE. Perhaps lower in rev-vdW-DF2, r²SCAN+rVV10 and optB88-vdW. The precursor's carbon has no sink in the model's main runs, so any that stays shuts the face, and limits the growth by assumption. A lack of deposition by the precursor alone, or a window's upper end, is therefore no sign that it's stable. In the other limit, if its carbon can also become graphite with no barrier, which may be too easy, the precursor alone first goes on depositing at 225 °C in rev-vdW-DF2. Only bare C atoms and chains become graphite, so any other fragments can jam the face, and delay that by over 100 K.", "rev-vdW-DF2": 323.0, "r²SCAN+rVV10": 323.0, "optB88-vdW": 323.0}, {"member": "Rh(111)", "note": "None up to 923 K in RPBE. Perhaps lower in rev-vdW-DF2, r²SCAN+rVV10 and optB88-vdW. The precursor's carbon has no sink in the model's main runs, so any that stays shuts the face, and limits the growth by assumption. A lack of deposition by the precursor alone, or a window's upper end, is therefore no sign that it's stable. In the other limit, if its carbon can also become graphite with no barrier, which may be too easy, the precursor alone first goes on depositing at 225 °C in rev-vdW-DF2. Only bare C atoms and chains become graphite, so any other fragments can jam the face, and delay that by over 100 K.", "rev-vdW-DF2": 323.0, "r²SCAN+rVV10": 323.0, "optB88-vdW": 323.0}, {"member": "Rh(211)", "note": "None up to 923 K in RPBE. Perhaps lower in rev-vdW-DF2, r²SCAN+rVV10 and optB88-vdW. In the model all sites are alike, and each fragment and top has the best place that was found, so on this face every site can act as the step's edge, and the terraces have no paths of their own. The precursor's carbon has no sink in the model's main runs, so any that stays shuts the face, and limits the growth by assumption. A lack of deposition by the precursor alone, or a window's upper end, is therefore no sign that it's stable. In the other limit, if its carbon can also become graphite with no barrier, which may be too easy, the precursor alone first goes on depositing at 200 °C in rev-vdW-DF2. Only bare C atoms and chains become graphite, so any other fragments can jam the face, and delay that by over 100 K. Near or below the simulated amounts of C*, DFT's layers rebuild the face or react, so their saturation is unsure, and a real face may go on reacting.", "rev-vdW-DF2": 323.0, "r²SCAN+rVV10": 323.0, "optB88-vdW": 323.0}], "agreement": {"margin": 25.0, "all methods": {"on_each_member's_sign": {"agree": 3, "disagree": 0}, "on_each_pair's_order": {"agree": 0, "disagree": 0, "too_close_to_tell": 3}}, "r²SCAN+rVV10 against rev-vdW-DF2": {"on_each_member's_sign": {"agree": 3, "disagree": 0}, "on_each_pair's_order": {"agree": 0, "disagree": 0, "too_close_to_tell": 3}, "mean_difference": 0.0, "mean_absolute_difference_as_percent_of_the_mean_size": 0.0, "mean_absolute_difference_in_changes_between_members_as_percent_of_their_mean_size": null}, "optB88-vdW against rev-vdW-DF2": {"on_each_member's_sign": {"agree": 3, "disagree": 0}, "on_each_pair's_order": {"agree": 0, "disagree": 0, "too_close_to_tell": 3}, "mean_difference": 0.0, "mean_absolute_difference_as_percent_of_the_mean_size": 0.0, "mean_absolute_difference_in_changes_between_members_as_percent_of_their_mean_size": null}}}, {"quantity": "the lowest temperature at which the precursor by itself goes on depositing if its carbon can also become graphite with no barrier, in K", "methods_and_checks": ["Our own mean-field simulations of thermal ALD on one face of the film, every 25 °C from 50 to 650 °C, with rate constants from plane-wave DFT: rev-vdW-DF2's structures and vibrations, and each functional's single points. Doses are 10 Pa of the precursor for 2 s and 100 Pa of each co-reactant for 10 s. optB88-vdW is close kin to rev-vdW-DF2, and RPBE has no dispersion, which can give a molecule a false barrier to landing. The model has only the film's own surface and buries free carbon only where a quantity says so, so it can miss the decomposition that ends a real window. It assumes that by-products never return, so that an uphill cycle can run, that a dose of Si or B limits itself, and that just one layer of a compound film can react in a cycle, and mixes freely. It also assumes that H and a co-reactant's own species don't crowd the precursor's, though in DFT's layers they do. Many windows rest on that, so a note gives rev-vdW-DF2's value with shared crowding where it differs. Each cycle has its own list of steps, whose choice can change a carbon-bearing precursor's growth hundreds of times, and decide whether there is any. A full layer can jam, since a step's products need their whole size in it, which can give a false lack of growth. Growth can be very sensitive to those sizes: making one residue 7% smaller cut one cycle's a hundredfold, and giving fragments that differ only in H their own sizes, in place of one, moved some onsets by over 200 K, in several functionals alike. Growth counts as the film's where it's near its composition, the precursor doesn't go on depositing with its residues, and no one foreign solid stays favoured, with over one atom a nm² of its foreign elements on the face, through all the doses (in unlimited growth, the precursor's) of the last cycle, or of most of the last ones where they swing. One usually is after some dose, so a real film may be impure. Growth doesn't count as self-limited where a longer dose of the precursor, or of a co-reactant with Al or Zn, was found to raise the deposit steeply, to several layers. All four functionals put every checked deposition from a halide, a carbonyl or RuO4 too far uphill, by about half of its enthalpy's mean size, so a lack of growth, or etching, may be false even where they agree. This model missed our pass mark against published processes (70% of each outcome right, and temperatures within 50 K, better than guessing their median and 75% in order). So did an earlier version, whose cases guided its changes. It ran at its own doses, on flat faces, and is fitted to no case, but wasn't built blind to any. Growth counted, self-limited or not, at any temperature that the paper tried, unless one foreign solid stayed favoured. The figures are rev-vdW-DF2's. Its new cases are too few for a pass. Of 6 processes that grew the metal, it grew it in 3, but all of those are just old cases with one more dose. In 6 that grew an oxide or a nitride, it grew no metal, but nothing else either. For 7 precursors, its temperatures of decomposition were a mean 219 K from the published ones (42% of the absolute temperature; +162 K with its sign), or 120 K (23%; +40 K) if their carbon can become graphite, against 85 K for guessing their median. Many of the published ones are only upper bounds, and one is disputed. On the old cases, which are no test of the changes, it grew the metal in 19 of the 24 that did (RPBE in 4, and rev-vdW-DF2 in 2 if every adsorbate crowds every other), and wrongly in 3 of the 11 that didn't. It was off by 78 K (16%; +58 K) in 18 lowest reported temperatures of growth, against 47 K for guessing, and by 267 K (50%; +255 K) in 8 of decomposition, or 126 K (24%; +37 K) with graphite, against 86 K. Temperatures outside 50 to 650 °C count as those ends, and without graphite 9 of the 15 precursors didn't decompose below 650 °C. Most of the processes that grew the metal burn the ligands of Ru, Rh or Ir, and none confirms the model's growth from a chloride, or of a silicide or an aluminide. The model also missed our pass mark on published processes for Co, Cu, Ni, Pt, W and four nitrides, with no silicide or aluminide among them. They were listed beforehand, but the model was then changed after runs on closely related cycles, and a few weren't calculated. In rev-vdW-DF2 it grew the metal in 13 of 15 that did (7 if every adsorbate crowds every other, and 4 in RPBE), though two of those were only a Cu precursor's own decomposition. The count stayed at 13 until more of nitrogen's steps were added, which made it 14, but that came after these results had been seen, so the gain is no test. It grew the metal in just 2 of 12 more that had been set aside as poorer tests. It grew a conducting nitride in 2 of 10 that did, and only from 450 °C. Of 28 that gave an oxide, another nitride or nothing, it wrongly grew the conductor in 11 (4 with that crowding), and nothing in 14. With O₂ or O₃ as the only co-reactant, all 12 processes of Co, Cu, Ni and W really gave oxides, but it gave the metal in 7. It was off by a mean 122 K (23% of the absolute temperature; +89 K with its sign) in 11 lowest reported temperatures of growth, most of all on the nitrides, against 79 K for guessing their median. In 11 temperatures of decomposition, many only bounds and none on Cu or Ni, it was off by 264 K (51%; +264 K), or 135 K (26%; +84 K) with graphite, against 66 K. Those figures count as 650 °C the 2 that didn't grow below that, and the 7 that didn't decompose (1 with graphite)."], "members": [{"member": "Rh(100)", "note": "No temperature can be given in RPBE. The precursor's carbon has no sink in the model's main runs, so any that stays shuts the face, and limits the growth by assumption. A lack of deposition by the precursor alone, or a window's upper end, is therefore no sign that it's stable. In the other limit, if its carbon can also become graphite with no barrier, which may be too easy, the precursor alone first goes on depositing at 225 °C in rev-vdW-DF2. Only bare C atoms and chains become graphite, so any other fragments can jam the face, and delay that by over 100 K.", "rev-vdW-DF2": 498.0, "r²SCAN+rVV10": 523.0, "optB88-vdW": 473.0}, {"member": "Rh(111)", "note": "No temperature can be given in RPBE. The precursor's carbon has no sink in the model's main runs, so any that stays shuts the face, and limits the growth by assumption. A lack of deposition by the precursor alone, or a window's upper end, is therefore no sign that it's stable. In the other limit, if its carbon can also become graphite with no barrier, which may be too easy, the precursor alone first goes on depositing at 225 °C in rev-vdW-DF2. Only bare C atoms and chains become graphite, so any other fragments can jam the face, and delay that by over 100 K.", "rev-vdW-DF2": 498.0, "r²SCAN+rVV10": 498.0, "optB88-vdW": 473.0}, {"member": "Rh(211)", "note": "No temperature can be given in RPBE. In the model all sites are alike, and each fragment and top has the best place that was found, so on this face every site can act as the step's edge, and the terraces have no paths of their own. The precursor's carbon has no sink in the model's main runs, so any that stays shuts the face, and limits the growth by assumption. A lack of deposition by the precursor alone, or a window's upper end, is therefore no sign that it's stable. In the other limit, if its carbon can also become graphite with no barrier, which may be too easy, the precursor alone first goes on depositing at 200 °C in rev-vdW-DF2. Only bare C atoms and chains become graphite, so any other fragments can jam the face, and delay that by over 100 K. Near or below the simulated amounts of C*, DFT's layers rebuild the face or react, so their saturation is unsure, and a real face may go on reacting.", "rev-vdW-DF2": 473.0, "r²SCAN+rVV10": 523.0, "optB88-vdW": 473.0}], "agreement": {"margin": 25.0, "all methods": {"on_each_member's_sign": {"agree": 3, "disagree": 0}, "on_each_pair's_order": {"agree": 0, "disagree": 0, "too_close_to_tell": 3}}, "r²SCAN+rVV10 against rev-vdW-DF2": {"on_each_member's_sign": {"agree": 3, "disagree": 0}, "on_each_pair's_order": {"agree": 0, "disagree": 0, "too_close_to_tell": 3}, "mean_difference": 25.0, "mean_absolute_difference_as_percent_of_the_mean_size": 5.1, "mean_absolute_difference_in_changes_between_members_as_percent_of_their_mean_size": null}, "optB88-vdW against rev-vdW-DF2": {"on_each_member's_sign": {"agree": 3, "disagree": 0}, "on_each_pair's_order": {"agree": 0, "disagree": 0, "too_close_to_tell": 3}, "mean_difference": -16.7, "mean_absolute_difference_as_percent_of_the_mean_size": 3.4, "mean_absolute_difference_in_changes_between_members_as_percent_of_their_mean_size": null}}}, {"quantity": "the width of the film's window of self-limited growth up to 400 °C, in K (25 for each temperature in it)", "methods_and_checks": ["Our own mean-field simulations of thermal ALD on one face of the film, every 25 °C from 50 to 650 °C, with rate constants from plane-wave DFT: rev-vdW-DF2's structures and vibrations, and each functional's single points. Doses are 10 Pa of the precursor for 2 s and 100 Pa of each co-reactant for 10 s. optB88-vdW is close kin to rev-vdW-DF2, and RPBE has no dispersion, which can give a molecule a false barrier to landing. The model has only the film's own surface and buries free carbon only where a quantity says so, so it can miss the decomposition that ends a real window. It assumes that by-products never return, so that an uphill cycle can run, that a dose of Si or B limits itself, and that just one layer of a compound film can react in a cycle, and mixes freely. It also assumes that H and a co-reactant's own species don't crowd the precursor's, though in DFT's layers they do. Many windows rest on that, so a note gives rev-vdW-DF2's value with shared crowding where it differs. Each cycle has its own list of steps, whose choice can change a carbon-bearing precursor's growth hundreds of times, and decide whether there is any. A full layer can jam, since a step's products need their whole size in it, which can give a false lack of growth. Growth can be very sensitive to those sizes: making one residue 7% smaller cut one cycle's a hundredfold, and giving fragments that differ only in H their own sizes, in place of one, moved some onsets by over 200 K, in several functionals alike. Growth counts as the film's where it's near its composition, the precursor doesn't go on depositing with its residues, and no one foreign solid stays favoured, with over one atom a nm² of its foreign elements on the face, through all the doses (in unlimited growth, the precursor's) of the last cycle, or of most of the last ones where they swing. One usually is after some dose, so a real film may be impure. Growth doesn't count as self-limited where a longer dose of the precursor, or of a co-reactant with Al or Zn, was found to raise the deposit steeply, to several layers. All four functionals put every checked deposition from a halide, a carbonyl or RuO4 too far uphill, by about half of its enthalpy's mean size, so a lack of growth, or etching, may be false even where they agree. This model missed our pass mark against published processes (70% of each outcome right, and temperatures within 50 K, better than guessing their median and 75% in order). So did an earlier version, whose cases guided its changes. It ran at its own doses, on flat faces, and is fitted to no case, but wasn't built blind to any. Growth counted, self-limited or not, at any temperature that the paper tried, unless one foreign solid stayed favoured. The figures are rev-vdW-DF2's. Its new cases are too few for a pass. Of 6 processes that grew the metal, it grew it in 3, but all of those are just old cases with one more dose. In 6 that grew an oxide or a nitride, it grew no metal, but nothing else either. For 7 precursors, its temperatures of decomposition were a mean 219 K from the published ones (42% of the absolute temperature; +162 K with its sign), or 120 K (23%; +40 K) if their carbon can become graphite, against 85 K for guessing their median. Many of the published ones are only upper bounds, and one is disputed. On the old cases, which are no test of the changes, it grew the metal in 19 of the 24 that did (RPBE in 4, and rev-vdW-DF2 in 2 if every adsorbate crowds every other), and wrongly in 3 of the 11 that didn't. It was off by 78 K (16%; +58 K) in 18 lowest reported temperatures of growth, against 47 K for guessing, and by 267 K (50%; +255 K) in 8 of decomposition, or 126 K (24%; +37 K) with graphite, against 86 K. Temperatures outside 50 to 650 °C count as those ends, and without graphite 9 of the 15 precursors didn't decompose below 650 °C. Most of the processes that grew the metal burn the ligands of Ru, Rh or Ir, and none confirms the model's growth from a chloride, or of a silicide or an aluminide. The model also missed our pass mark on published processes for Co, Cu, Ni, Pt, W and four nitrides, with no silicide or aluminide among them. They were listed beforehand, but the model was then changed after runs on closely related cycles, and a few weren't calculated. In rev-vdW-DF2 it grew the metal in 13 of 15 that did (7 if every adsorbate crowds every other, and 4 in RPBE), though two of those were only a Cu precursor's own decomposition. The count stayed at 13 until more of nitrogen's steps were added, which made it 14, but that came after these results had been seen, so the gain is no test. It grew the metal in just 2 of 12 more that had been set aside as poorer tests. It grew a conducting nitride in 2 of 10 that did, and only from 450 °C. Of 28 that gave an oxide, another nitride or nothing, it wrongly grew the conductor in 11 (4 with that crowding), and nothing in 14. With O₂ or O₃ as the only co-reactant, all 12 processes of Co, Cu, Ni and W really gave oxides, but it gave the metal in 7. It was off by a mean 122 K (23% of the absolute temperature; +89 K with its sign) in 11 lowest reported temperatures of growth, most of all on the nitrides, against 79 K for guessing their median. In 11 temperatures of decomposition, many only bounds and none on Cu or Ni, it was off by 264 K (51%; +264 K), or 135 K (26%; +84 K) with graphite, against 66 K. Those figures count as 650 °C the 2 that didn't grow below that, and the 7 that didn't decompose (1 with graphite)."], "members": [{"member": "Rh(100)", "note": "The precursor's carbon has no sink in the model's main runs, so any that stays shuts the face, and limits the growth by assumption. A lack of deposition by the precursor alone, or a window's upper end, is therefore no sign that it's stable. In the other limit, if its carbon can also become graphite with no barrier, which may be too easy, the precursor alone first goes on depositing at 225 °C in rev-vdW-DF2. Only bare C atoms and chains become graphite, so any other fragments can jam the face, and delay that by over 100 K.", "rev-vdW-DF2": 0.0, "r²SCAN+rVV10": 0.0, "optB88-vdW": 0.0, "RPBE": 0.0}, {"member": "Rh(111)", "note": "The precursor's carbon has no sink in the model's main runs, so any that stays shuts the face, and limits the growth by assumption. A lack of deposition by the precursor alone, or a window's upper end, is therefore no sign that it's stable. In the other limit, if its carbon can also become graphite with no barrier, which may be too easy, the precursor alone first goes on depositing at 225 °C in rev-vdW-DF2. Only bare C atoms and chains become graphite, so any other fragments can jam the face, and delay that by over 100 K.", "rev-vdW-DF2": 0.0, "r²SCAN+rVV10": 0.0, "optB88-vdW": 0.0, "RPBE": 0.0}, {"member": "Rh(211)", "note": "In the model all sites are alike, and each fragment and top has the best place that was found, so on this face every site can act as the step's edge, and the terraces have no paths of their own. The precursor's carbon has no sink in the model's main runs, so any that stays shuts the face, and limits the growth by assumption. A lack of deposition by the precursor alone, or a window's upper end, is therefore no sign that it's stable. In the other limit, if its carbon can also become graphite with no barrier, which may be too easy, the precursor alone first goes on depositing at 200 °C in rev-vdW-DF2. Only bare C atoms and chains become graphite, so any other fragments can jam the face, and delay that by over 100 K. Near or below the simulated amounts of C*, DFT's layers rebuild the face or react, so their saturation is unsure, and a real face may go on reacting.", "rev-vdW-DF2": 0.0, "r²SCAN+rVV10": 0.0, "optB88-vdW": 0.0, "RPBE": 0.0}], "agreement": {"margin": 25.0, "all methods but RPBE": {"on_each_member's_sign": {"agree": 0, "disagree": 0, "too_close_to_tell": 3}, "on_each_pair's_order": {"agree": 0, "disagree": 0, "too_close_to_tell": 3}}, "all methods": {"on_each_member's_sign": {"agree": 0, "disagree": 0, "too_close_to_tell": 3}, "on_each_pair's_order": {"agree": 0, "disagree": 0, "too_close_to_tell": 3}}, "r²SCAN+rVV10 against rev-vdW-DF2": {"on_each_member's_sign": {"agree": 0, "disagree": 0, "too_close_to_tell": 3}, "on_each_pair's_order": {"agree": 0, "disagree": 0, "too_close_to_tell": 3}, "mean_difference": 0.0, "mean_absolute_difference_as_percent_of_the_mean_size": null, "mean_absolute_difference_in_changes_between_members_as_percent_of_their_mean_size": null}, "optB88-vdW against rev-vdW-DF2": {"on_each_member's_sign": {"agree": 0, "disagree": 0, "too_close_to_tell": 3}, "on_each_pair's_order": {"agree": 0, "disagree": 0, "too_close_to_tell": 3}, "mean_difference": 0.0, "mean_absolute_difference_as_percent_of_the_mean_size": null, "mean_absolute_difference_in_changes_between_members_as_percent_of_their_mean_size": null}, "RPBE against rev-vdW-DF2": {"on_each_member's_sign": {"agree": 0, "disagree": 0, "too_close_to_tell": 3}, "on_each_pair's_order": {"agree": 0, "disagree": 0, "too_close_to_tell": 3}, "mean_difference": 0.0, "mean_absolute_difference_as_percent_of_the_mean_size": null, "mean_absolute_difference_in_changes_between_members_as_percent_of_their_mean_size": null}}}]}